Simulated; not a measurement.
{"property": "nucleation of a metal on a surface: a small cluster, flat against heaped", "metal": "Pt", "atoms": 5, "substrate": "Ru(0001)", "series": ["Pt clusters on Ru(0001), by the number of atoms", "Clusters of 5 atoms on Ru(0001), by the metal", "Clusters of 5 Pt atoms, by the substrate"], "slab": "The slab was cut from the bulk crystal, and its lowest 32 atoms are held. Its cell has 64 atoms.", "method": "Plane-wave PAW DFT, with a dipole correction, a 3×3 k-mesh and 0.15 eV of Gaussian smearing, from which the energies are extrapolated to none. r²SCAN+rVV10 (cutoff 570 eV) chose the structures. RPBE (420 eV) and PBEsol (420 eV) relaxed those again wherever they give a value, with no wider search. Each of these has its own lattice constant, with r²SCAN+rVV10's c/a. In the DFT code each final energy had a search for lower electronic states with collinear spins, which doesn't try every magnetic order. There is no spin–orbit, zero-point or thermal term, and no vibrations were calculated. The free atom is in each method's lowest state, which needn't be the real atom's.", "search": "The learned potentials PET-MAD-S v1.6.0 and PET-OMat-S v1.0.0 (with D3) relaxed 200 random, grown and altered starts, and any that split or came within 4.3 Å of its periodic image was dropped. r²SCAN+rVV10 at 450 eV on a 2×2 k-mesh shifted off Γ began to relax 20 of their low structures, and went on with 6, of which 3 had the full settings. A potential also chose some of the relaxations' steps, but every structure here ends on DFT's own forces (at most 0.06 eV/Å, or 0.08 in the other relaxed methods).", "definitions": "A cluster is heaped if an atom sits on top of others, or stands over 1.2 Å above one and clearly further from the slab, so an upright one counts. Any other is called flat, and can be tilted, puckered or even three-dimensional. Either may be a saddle. One under which a bond of the slab has parted counts apart, as reacted. Reactions, alloying and defects weren't searched for. But for their difference, the energies are of the lower of flat and heaped, and a positive binding is a gain.", "known_errors": "This method missed our own marks against measurements. In r²SCAN+rVV10, dimers' binding on metals had a median error of 47% (0.09 eV; always guessing the measured median gives 34%), too strong in 6 of 14, with the right sign in 10 of 11 changes over 0.1 eV. Lone atoms' binding, nearly all on metals, had a median error of 26% (0.53 eV; always guessing the measured median gives 15%), too strong in 21 of 26, with the right sign in 48 of 62 changes over 0.1 eV. Whether the flat cluster of six is the lower gave the observed wetting in 50 of 59 pairs, and wrongly said 'wets' in 9 and 'does not wet' in 0, while guessing that metals alone are wetted gets 50. No nitride, silica or passivated face was among these. A search of twice the effort from another seed, on 25 random pairs of this sort, ended over 0.1 eV lower for 8 of 129 structures and as much higher for 1 (by at most 1.2 eV, or 11% of that one's binding against free atoms). It found 6 forms that the first hadn't, and missed 3. With a denser mesh (and a metal one layer thicker) or a wider sheet, the binding per atom of 12 clusters of four against free atoms moved by at most 0.09 eV (2%). Heaped less flat moved by at most 0.11 eV (10% of its mean size), but for one case whose new search missed the lowest heap, by 2.0 eV.", "doubts": ["Some of these results are doubtful; see the notes after them."], "energies_eV": {"heaped less flat, for the whole cluster (positive if flat is lower)": {"r²SCAN+rVV10": 1.33, "RPBE": 1.04, "PBEsol": 1.31}, "binding per atom, against lone adatoms": {"r²SCAN+rVV10": 0.35, "RPBE": 0.2, "PBEsol": 0.41}, "binding of the last atom, against a lone adatom": {"r²SCAN+rVV10": 0.62, "RPBE": 0.34, "PBEsol": 0.75}, "energy per atom over the bulk metal": {"r²SCAN+rVV10": 0.18, "RPBE": -0.01, "PBEsol": 0.18}, "binding per atom, against free atoms": {"r²SCAN+rVV10": 5.93, "RPBE": 4.84, "PBEsol": 6.24}, "binding against two clusters, of 3 and 2 atoms": {"r²SCAN+rVV10": 0.64, "RPBE": 0.28, "PBEsol": 0.78}}, "agreement_on_the_sign": {"heaped less flat, for the whole cluster (positive if flat is lower)": "all 3 methods agree", "binding per atom, against lone adatoms": "all 3 methods agree"}, "structures_in_r²SCAN+rVV10": {"surface_cell_ang": [[10.79, 0.0], [5.39, 9.34]], "flat": {"shape": "planar", "raised_atoms": 0, "distances_between_neighbours_ang": [2.65, 2.67, 2.67, 2.72, 2.72, 2.77, 2.77], "each_atom's_nearest_in_the_slab_ang": ["Ru 2.56, Ru 2.58, Ru 2.59", "Ru 2.60, Ru 2.61, Ru 2.64", "Ru 2.64, Ru 2.64, Ru 2.67", "Ru 2.56, Ru 2.58, Ru 2.59", "Ru 2.60, Ru 2.61, Ru 2.64"], "heights_over_the_clean_slab's_highest_atom_but_H_ang": [2.02, 2.1, 2.14, 2.02, 2.1], "largest_move_of_a_slab_atom_but_H_ang": 0.08, "bader_charge_e": -1.41, "atoms'_Hirshfeld_moments_muB": [0.0, 0.0, 0.0, 0.0, 0.0], "moment_of_the_cell_muB": 0.0, "work_function_eV": 4.95, "binding_within_the_cluster_lifted_off_and_frozen_eV": 13.46, "binding_of_that_frozen_cluster_to_the_slab_eV": 16.18, "distance_to_its_periodic_image_ang": 5.4, "atoms_from_its_middle_ang": ["Pt -2.67 -0.93 -0.06", "Pt -1.32 1.43 0.03", "Pt 0.00 -1.00 0.06", "Pt 2.67 -0.93 -0.06", "Pt 1.32 1.43 0.02"], "nearest_slab_atoms_ang": ["Ru -2.74 0.66 -2.07", "Ru 2.74 0.65 -2.06", "Ru 1.32 -1.82 -2.07", "Ru -1.32 -1.82 -2.07", "Ru -4.10 -1.78 -2.04", "Ru 4.10 -1.78 -2.04", "Ru -1.36 2.97 -2.07", "Ru 1.36 2.97 -2.07", "Ru 0.00 0.60 -2.07"]}, "heaped": {"shape": "three-dimensional", "raised_atoms": 1, "distances_between_neighbours_ang": [2.63, 2.63, 2.63, 2.63, 2.7, 2.74, 2.82, 2.83], "each_atom's_nearest_in_the_slab_ang": ["Ru 2.57, Ru 2.63, Ru 2.67", "Ru 2.54, Ru 2.57, Ru 2.61", "Ru 4.11", "Ru 2.54, Ru 2.58, Ru 2.61", "Ru 2.57, Ru 2.63, Ru 2.67"], "heights_over_the_clean_slab's_highest_atom_but_H_ang": [2.13, 2.02, 3.82, 2.02, 2.13], "largest_move_of_a_slab_atom_but_H_ang": 0.09, "bader_charge_e": -1.15, "atoms'_Hirshfeld_moments_muB": [0.0, 0.0, 0.0, 0.0, 0.0], "moment_of_the_cell_muB": 0.0, "work_function_eV": 4.98, "binding_within_the_cluster_lifted_off_and_frozen_eV": 14.45, "binding_of_that_frozen_cluster_to_the_slab_eV": 13.85, "distance_to_its_periodic_image_ang": 7.0, "atoms_from_its_middle_ang": ["Pt -0.56 -1.88 -0.30", "Pt 0.53 1.89 -0.41", "Pt 0.05 0.04 1.40", "Pt 1.90 -0.49 -0.40", "Pt -1.91 0.45 -0.30"], "nearest_slab_atoms_ang": ["Ru -0.75 1.15 -2.48", "Ru 0.62 -1.22 -2.48", "Ru 0.67 3.55 -2.36", "Ru 3.41 -1.20 -2.36", "Ru 2.06 1.19 -2.40", "Ru -3.37 1.14 -2.37", "Ru -0.70 -3.49 -2.37", "Ru -2.03 -1.18 -2.41"]}}, "lone_adatom": {"binding_against_the_free_atom_eV": {"r²SCAN+rVV10": 5.58, "RPBE": 4.64, "PBEsol": 5.83}, "in_r²SCAN+rVV10": {"each_atom's_nearest_in_the_slab_ang": ["Ru 2.52, Ru 2.52, Ru 2.52"], "heights_over_the_clean_slab's_highest_atom_but_H_ang": [1.93], "largest_move_of_a_slab_atom_but_H_ang": 0.11, "bader_charge_e": -0.4, "atoms'_Hirshfeld_moments_muB": [0.0], "moment_of_the_cell_muB": 0.0, "work_function_eV": 4.93}}, "free_atom's_unpaired_electrons": {"r²SCAN+rVV10": 2.0, "RPBE": 2.0, "PBEsol": 2.0}, "bulk_metal_cohesive_energy_eV": {"r²SCAN+rVV10": 6.11, "RPBE": 4.83, "PBEsol": 6.41}, "clean_slab_in_r²SCAN+rVV10": {"work_function_eV": 5.15}, "other_runs": "Those of the lone adatom, the clean slab and the other references are in this pair's record of two atoms, and each smaller cluster's in its own.", "notes_on_the_results": {"doubts": ["With 4 and 5 Pt a learned potential gave a lower structure that came too near its periodic image, such as an endless chain, so a larger cell may hold a lower and longer shape.", "The program questioned the state or energy of the free atom in PBEsol (fractionally_occupied_shell)."]}, "run_times": ["search for a cluster's structures on the learned potential PET-MAD-S v1.6.0 (69 atoms): 238 s on 8 vCPUs (AMD EPYC).", "search for a cluster's structures on the learned potential PET-OMat-S v1.0.0 (69 atoms): 173 s on 8 vCPUs (AMD EPYC).", "r²SCAN+rVV10 points of a first look at a cluster (first steps chosen on PET-MAD-S v1.6.0, corrected to them), in the DFT code, 12 runs (69 atoms): 66 to 235 s each on 8 vCPUs (AMD EPYC, Intel Xeon).", "r²SCAN+rVV10 points of a first look at a cluster (first steps chosen on PET-OMat-S v1.0.0, corrected to them), in the DFT code, 8 runs (69 atoms): 64 to 129 s each on 8 vCPUs (AMD EPYC, Intel Xeon).", "r²SCAN+rVV10 points that relax a cluster (first steps chosen on PET-MAD-S v1.6.0, corrected to them), in the DFT code (69 atoms): 187 s on 8 vCPUs (AMD EPYC).", "r²SCAN+rVV10 points that relax a cluster, with the search for lower states (first steps chosen on PET-OMat-S v1.0.0, corrected to them), in the DFT code, 2 runs (69 atoms): 1,248 to 1,875 s each on 16 vCPUs (AMD EPYC, Intel Xeon).", "r²SCAN+rVV10 points that relax a cluster, with the search for lower states (first steps chosen on PET-MAD-S v1.6.0, corrected to them), in the DFT code (69 atoms): 1,308 s on 16 vCPUs (AMD EPYC).", "RPBE points that relax a cluster, with the search for lower states (first steps chosen on PET-OMat-S v1.0.0, corrected to them), in the DFT code, 2 runs (69 atoms): 236 to 242 s each on 16 vCPUs (AMD EPYC).", "PBEsol points that relax a cluster, with the search for lower states (first steps chosen on PET-OMat-S v1.0.0, corrected to them), in the DFT code, 2 runs (69 atoms): 235 to 311 s each on 16 vCPUs (AMD EPYC, Intel Xeon).", "r²SCAN+rVV10 single points of a cluster lifted off its slab, with the search for lower states, in the DFT code, 2 runs (5 atoms): 118 to 423 s each on 8 vCPUs (AMD EPYC)."]}